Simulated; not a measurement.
{"material": "Mo3Sn", "structure_type": "space group Pm-3n", "space_group": "Pm-3n (223)", "method": "Plane-wave PAW DFT, on a perfect, fully ordered crystal. r²SCAN, PBEsol and RPBE each relaxed it at 0 K within its space group, and searched its primitive cell for a lower electronic or magnetic state. Each keeps its own lattice. The main method is r²SCAN, whose lattice and moments any further method takes, with no such search. Spin–orbit coupling is left out unless it's named. The values are thermal means at 295 K over the interpolated bands' Fermi surface, of both spins. ρλ is the resistivity times the mean free path if every state has the same path, and at equal specularity and reflection a lower one usually means that walls and grain boundaries cost less. Its mean is that of the mean conductivity. The ballistic conductance is per area of the named plane. Sheets are counted in the double-zone scheme where the space group sticks bands together. A separate HSE06 run did search for a lower state, and the doubts give its result. These values have no lab check of their own.", "conventional_cell_by_method": {"r²SCAN": {"a_A": 5.0933}, "PBEsol": {"a_A": 5.0631}, "RPBE": {"a_A": 5.1439}}, "primitive_cell_in_r²SCAN": {"vectors_A": [[5.0933, 0.0, 0.0], [0.0, 5.0933, 0.0], [0.0, 0.0, 5.0933]], "fractional_sites": [["Mo", 0.25, 0.0, 0.5], ["Mo", 0.75, 0.0, 0.5], ["Mo", 0.5, 0.25, 0.0], ["Mo", 0.5, 0.75, 0.0], ["Mo", 0.0, 0.5, 0.25], ["Mo", 0.0, 0.5, 0.75], ["Sn", 0.0, 0.0, 0.0], ["Sn", 0.5, 0.5, 0.5]]}, "by_method": {"r²SCAN": {"rho_lambda_1e-16_ohm_m2": 9.84, "ballistic_conductance_1e15_S_m2": {"(001)": 0.774, "(110)": 0.755, "(111)": 0.754, "mean over all planes": 0.762}, "area_of_both_spins_per_A2": 31.1, "mean_speed_1e5_m_s": 5.83, "states_per_eV_and_atom": 0.559}, "PBEsol": {"rho_lambda_1e-16_ohm_m2": 9.78, "ballistic_conductance_1e15_S_m2": {"(001)": 0.78, "(110)": 0.759, "(111)": 0.758, "mean over all planes": 0.767}, "area_of_both_spins_per_A2": 31.3, "mean_speed_1e5_m_s": 5.58, "states_per_eV_and_atom": 0.58}, "RPBE": {"rho_lambda_1e-16_ohm_m2": 10.1, "ballistic_conductance_1e15_S_m2": {"(001)": 0.755, "(110)": 0.734, "(111)": 0.734, "mean over all planes": 0.742}, "area_of_both_spins_per_A2": 30.2, "mean_speed_1e5_m_s": 5.3, "states_per_eV_and_atom": 0.618}, "r²SCAN with spin–orbit coupling": {"rho_lambda_1e-16_ohm_m2": 10.0, "ballistic_conductance_1e15_S_m2": {"(001)": 0.768, "(110)": 0.741, "(111)": 0.739, "mean over all planes": 0.75}, "area_of_both_spins_per_A2": 30.6, "mean_speed_1e5_m_s": 5.73, "states_per_eV_and_atom": 0.559}, "LAK": {"rho_lambda_1e-16_ohm_m2": 9.83, "ballistic_conductance_1e15_S_m2": {"(001)": 0.773, "(110)": 0.756, "(111)": 0.759, "mean over all planes": 0.763}, "area_of_both_spins_per_A2": 31.1, "mean_speed_1e5_m_s": 6.01, "states_per_eV_and_atom": 0.542}, "TASK": {"rho_lambda_1e-16_ohm_m2": 9.81, "ballistic_conductance_1e15_S_m2": {"(001)": 0.776, "(110)": 0.757, "(111)": 0.757, "mean over all planes": 0.764}, "area_of_both_spins_per_A2": 31.2, "mean_speed_1e5_m_s": 6.12, "states_per_eV_and_atom": 0.534}, "HSE06": {"rho_lambda_1e-16_ohm_m2": 9.92, "ballistic_conductance_1e15_S_m2": {"(001)": 0.762, "(110)": 0.749, "(111)": 0.755, "mean over all planes": 0.756}, "area_of_both_spins_per_A2": 30.8, "mean_speed_1e5_m_s": 6.92, "states_per_eV_and_atom": 0.467}}, "mean_rho_lambda": {"range_across_methods_as_percent_of_their_mean": 3.4, "over_copper's_in_the_same_functional": {"r²SCAN": 1.5, "PBEsol": 1.5, "RPBE": 1.46, "r²SCAN with spin–orbit coupling": 1.52, "LAK": 1.49, "TASK": 1.49, "HSE06": 1.51}}, "sheets_in_r²SCAN_at_0_K_with_at_least_1_percent_of_the_area": [{"copies": 1, "form": "open", "percent_of_the_area": 26.0, "mean_speed_1e5_m_s": 5.79}, {"copies": 1, "form": "open", "percent_of_the_area": 26.0, "mean_speed_1e5_m_s": 5.92}, {"copies": 1, "form": "open", "percent_of_the_area": 24.0, "mean_speed_1e5_m_s": 5.72}, {"copies": 1, "form": "closed, around holes", "percent_of_the_area": 14.0, "mean_speed_1e5_m_s": 5.59}, {"copies": 3, "form": "closed, around electrons", "percent_of_the_area": 5.2, "mean_speed_1e5_m_s": 6.07}, {"copies": 3, "form": "closed, around holes", "percent_of_the_area": 2.5, "mean_speed_1e5_m_s": 5.94}, {"copies": 3, "form": "closed, around electrons", "percent_of_the_area": 1.9, "mean_speed_1e5_m_s": 4.87}], "percent_of_the_projected_states_within_0.1_eV_of_the_Fermi_level_in_r²SCAN": {"Mo s": 2, "Mo p": 2, "Mo d": 92, "Sn p": 4, "Sn d": 1}, "notes_on_the_results": {"doubts": ["In HSE06 the program warned of a possible lower state, with a gap or unpaired spins, though true metals can get that warning too. A search of the primitive cell found none."]}, "run_times": ["r²SCAN relaxation of the crystal, with a search for lower electronic states, in the DFT code (8 atoms): 39 s on 32 vCPUs (Intel Xeon).", "PBEsol relaxation of the crystal, with a search for lower electronic states, in the DFT code (8 atoms): 55 s on 32 vCPUs (Intel Xeon).", "RPBE relaxation of the crystal, with a search for lower electronic states, in the DFT code (8 atoms): 41 s on 32 vCPUs (Intel Xeon).", "r²SCAN Fermi surface, in the DFT code (8 atoms): 12 s on 16 vCPUs (AMD EPYC).", "PBEsol Fermi surface, in the DFT code (8 atoms): 7 s on 16 vCPUs (AMD EPYC).", "RPBE Fermi surface, in the DFT code (8 atoms): 9 s on 16 vCPUs (Intel Xeon 6975P-C).", "r²SCAN with spin–orbit coupling Fermi surface, in the DFT code (8 atoms): 31 s on 16 vCPUs (Intel Xeon).", "LAK Fermi surface, in the DFT code (8 atoms): 19 s on 16 vCPUs (Intel Xeon Platinum 8375C).", "TASK Fermi surface, in the DFT code (8 atoms): 9 s on 16 vCPUs (AMD EPYC).", "HSE06 Fermi surface, in the DFT code (8 atoms): 34 s on 16 vCPUs (Intel Xeon Platinum 8488C).", "HSE06 Fermi surface after a search for lower electronic states, in the DFT code (8 atoms): 202 s on 16 vCPUs (Intel Xeon)."]}